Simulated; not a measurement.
{"material": "Fm-3m LuS(100) on Pnna GeAsSe(001)", "family": "metals on semiconductors and insulators", "design": {"substrate": "GeAsSe", "film": "LuS", "fit": 1}, "method": "One abrupt interface between two stoichiometric slabs in vacuum, at 0 K, with the film strained to the substrate. Indices are on the axes of each space group's standard setting. Each crystal was relaxed beforehand in r²SCAN+rVV10 in VASP. The learned potential PET-MAD ranked its faces and endings, and with D3 chose the arrangement, and but for magnetic metals and some other magnets set the film's thinning and inner displacements and each slab's far face, which DFT holds as they are. r²SCAN+rVV10 in our DFT code (PAW, 480 eV, dipole correction) relaxed up to 6 Å on each side of the interface, and the same atoms of each slab alone, for up to three pairs of endings. The values are those of the pair with the highest work of separation less the cost of its two cuts, which is the potential's less what the bare slabs gain in DFT. Band edges are those of the unstrained bulk crystals in HSE06, plus any spin–orbit shift from r²SCAN in VASP, lined up by the atoms' potentials in each slab's middle, and followed to the interface along any field there.", "check_against_measurements": {"summary": "The barriers were compared with published measurements on 249 pairs, whatever face was measured and with a pair's two barriers related by its measured gap, and were 0.45 eV off for electrons and 0.53 for holes (root mean square), with the largest misses on wide gaps. Their differences between two substrates under one metal beat predicting none, though for electrons only narrowly without the gaps of over 5 eV, but those between two metals on one substrate didn't: they were 0.44 eV off against 0.38, though 70% of those measured at 0.2 eV or more had the right sign. The works were compared with those of 62 pairs, mostly from liquid drops on ceramics or glass and then raised by 28% (the median by which the solid metals' calculated surface energies exceed their liquids' measured surface tensions), and were 0.76 J/m² too high on average, most of all on nitrides, SiC and diamond, and their differences were worse than predicting none (1.04 against 0.54 J/m²). The dipole is unchecked. Where two metals' barriers were calculated to differ by 0.65 eV or more, the measured difference was typically a third of that, so a ranking of metals is the calculation's, and may not hold in real contacts. The 25 electron barriers that were calculated at 0.6 eV or less, with 1.5 eV or more for holes, were 0.5 eV too low on average. About a fifth of the library was added after this comparison: most of its magnets, ordered alloys and semimetals, every crystal of over 24 atoms, and those with Pr, Nd or a noble gas. Eleven electron barriers with those metals, seven of them Cr's, were then 0.77 eV off, or 0.43 without Cr on BN, which was 2.2 eV too low. Three more were stopped unfinished.", "properties": {"electron barrier": {"bar": "missed, with an error in a change of substrate of 0.63 eV, against a bar of 0.40 and 1.31 for predicting no change", "least_change_taken_as_resolved": "0.65 eV"}, "hole barrier": {"bar": "missed, with an error in a change of substrate of 0.80 eV, against a bar of 0.40 and 1.71 for predicting no change", "least_change_taken_as_resolved": "0.8 eV"}}, "failed": {"a barrier's change between two metals on one substrate": "an error of 0.44 eV, against a bar of 0.40 and 0.38 for predicting no change", "work of separation": "an error in a change of 1.04 J/m², against a bar of 0.45 and 0.54 for predicting no change"}}, "known_limit": "Against measurements of liquid metals on crystals with a gap, this method's works of separation did worse than predicting no change. They are those of ideal, clean faces, and can be many times the measured ones, above all on diamond, SiC and nitrides. Where our DFT code holds a lanthanide's 4f shell in the core, it uses pslibrary's PAW files with an added f projector. That projector was set by agreement with VASP, so a repeat in VASP isn't wholly independent.", "warnings": ["The 4f electrons of Lu are held in the core, as for a trivalent atom, by pslibrary's PAW files with an added f projector that was set by agreement with VASP.", "Nothing tests how far the two crystals would react in time, or whether this interface could be grown. Other faces, endings or oxygen contents can give very different values."], "substrate": {"formula": "GeAsSe", "space_group": "Pnna", "lattice_lengths_A": [5.091, 10.189, 11.843], "face": "(001)", "cells_in_the_ending": 1, "outer_planes_before_relaxing": "As₂Se₂, Ge₃ at 1.6 Å, Ge at 1.8 Å", "on_the_relaxed_bare_face": "each element's outermost atom lies at a depth of 0.0 Å for Se, 0.3 Å for As and 1.5 Å for Ge", "hse06_gap_eV": 2.28, "r2scan_rvv10_gap_without_spin_orbit_coupling_eV": 1.83, "spin_orbit_coupling_included": true, "bare_ionisation_energy_eV": 6.04, "bare_electron_affinity_eV": 3.76}, "film": {"formula": "LuS", "space_group": "Fm-3m", "lattice_lengths_A": [5.339, 5.339, 5.339], "face": "(100)", "cells_in_the_ending": 1, "outer_planes_before_relaxing": "LuS, LuS at 2.7 Å", "on_the_relaxed_bare_face": "each element's outermost atom lies at a depth of 0.0 Å for S and 0.5 Å for Lu", "note": "The lattice lengths are the unstrained crystal's, and the bare levels the strained film's.", "bare_work_function_eV": 2.6}, "fit": "4 cells of LuS(100) on 1 of GeAsSe(001), with [001] along [100], in 51.9 Å² and 88 atoms; the film is strained by −4.6% and −4.7% in the plane and +0.2% along its normal", "values": {"electron_barrier_eV": 0.52, "hole_barrier_eV": 1.76, "work_of_separation_J_per_m2": 0.88, "shortest_distance_across_A": 2.87, "interface_dipole_eV": -1.68}, "standard_errors": {}, "definitions": {"electron_barrier_eV": "The substrate's conduction edge less the Fermi level.", "hole_barrier_eV": "The Fermi level less the substrate's valence edge.", "work_of_separation_J_per_m2": "The energy to part the interface into two relaxed slabs, with the film still strained.", "shortest_distance_across_A": "The shortest distance between an atom of the substrate and one of the film.", "interface_dipole_eV": "How far joining raises the film's levels against the substrate's, from where a common vacuum level puts them."}, "search": ["the learned potential PET-MAD, with D3's dispersion, relaxed 32 placings, and has a work of separation of 0.97 J/m² for this one", "GeAsSe ends, before relaxing and in one cell of its face, in As₂Se₂, Ge₃ at 1.6 Å, Ge at 1.8 Å", "LuS ends, before relaxing and in one cell of its face, in LuS, LuS at 2.7 Å"], "other_endings": [], "bonding": "shortest distance across 2.87 Å (Lu–Se, the film's atom first); contacts within 1.17 times their covalent radii and 0.7 Å of both atoms' shortest: Lu–Se 3.9 per nm² at 2.87 Å, Lu–As 3.9 per nm² at 2.97 Å", "structure": {"cell_A": [[5.091, 0.0, 0.0], [0.0, 10.189, 0.0], [0.0, 0.0, 48.0]], "symbols": "Se Se As As Ge Ge Ge Ge As As Se Se Se Se As As Ge Ge Ge Ge As As Se Se Se Se As As Ge Ge Ge Ge As As Se Se Se Se As As Ge Ge Ge Ge As As Se Se Lu S Lu S Lu S Lu S Lu S Lu S Lu S Lu S Lu S Lu S Lu S Lu S Lu S Lu S Lu S Lu S Lu S Lu S Lu S Lu S", "substrate_atoms": 48, "positions_from_the_learned_potential_A": [[4.74, 1.58, 6.58], [2.9, 8.61, 6.58], [0.4, 5.96, 6.85], [2.15, 4.23, 6.85], [3.82, 10.19, 8.06], [1.52, 7.64, 8.25], [1.03, 2.56, 8.25], [3.82, 5.1, 8.46], [0.41, 9.31, 9.66], [2.15, 0.88, 9.65], [4.72, 3.49, 9.93], [2.92, 6.7, 9.93], [0.36, 6.69, 12.56], [2.18, 3.5, 12.56], [4.69, 0.87, 12.79], [2.95, 9.32, 12.79], [1.27, 5.09, 14.04], [3.6, 2.55, 14.22], [4.04, 7.64, 14.22], [1.27, 0.0, 14.39], [4.69, 4.22, 15.64], [2.95, 5.97, 15.64], [0.36, 8.6, 15.88], [2.18, 1.59, 15.88], [4.73, 1.59, 18.48], [2.91, 8.6, 18.48], [0.4, 5.97, 18.71], [2.15, 4.22, 18.71], [3.82, 0.0, 19.96], [1.5, 7.64, 20.14], [1.05, 2.55, 20.14], [3.82, 5.09, 20.31], [0.4, 9.32, 21.57], [2.15, 0.87, 21.57], [4.73, 3.5, 21.8], [2.91, 6.69, 21.8], [0.33, 6.62, 24.44], [2.22, 3.58, 24.44], [4.68, 0.88, 24.5], [2.94, 9.31, 24.49], [1.27, 5.09, 25.97], [3.66, 2.54, 26.02], [3.96, 7.64, 26.02], [1.27, 10.18, 26.06], [4.68, 4.2, 27.52], [2.95, 5.97, 27.52], [0.42, 8.56, 27.62], [2.1, 1.62, 27.62], [5.08, 3.82, 41.0], [2.54, 3.82, 41.42], [2.54, 3.82, 38.51], [5.08, 3.82, 38.43], [5.08, 3.82, 35.79], [2.54, 3.82, 35.79], [2.53, 3.82, 33.09], [5.08, 3.82, 33.12], [5.06, 3.82, 30.48], [2.52, 3.81, 30.34], [5.08, 8.91, 41.0], [2.54, 8.91, 41.42], [2.54, 8.91, 38.51], [5.08, 8.91, 38.43], [5.08, 8.91, 35.79], [2.54, 8.91, 35.79], [2.54, 8.91, 33.08], [5.09, 8.91, 33.11], [0.01, 8.92, 30.47], [2.56, 8.91, 30.3], [2.54, 6.36, 41.0], [5.08, 6.36, 41.42], [5.08, 6.36, 38.51], [2.54, 6.36, 38.43], [2.54, 6.37, 35.79], [5.08, 6.37, 35.79], [0.0, 6.37, 33.09], [2.55, 6.36, 33.11], [2.56, 6.36, 30.48], [0.02, 6.37, 30.34], [2.54, 1.27, 41.0], [5.08, 1.27, 41.42], [5.08, 1.27, 38.51], [2.54, 1.27, 38.43], [2.54, 1.27, 35.79], [5.08, 1.27, 35.79], [5.08, 1.27, 33.08], [2.54, 1.27, 33.11], [2.52, 1.26, 30.47], [5.06, 1.27, 30.31]], "relaxed_positions_A": [[4.74, 1.58, 6.58], [2.9, 8.61, 6.58], [0.4, 5.96, 6.85], [2.15, 4.23, 6.85], [3.82, 10.19, 8.06], [1.52, 7.64, 8.25], [1.03, 2.56, 8.25], [3.82, 5.1, 8.46], [0.41, 9.31, 9.66], [2.15, 0.88, 9.65], [4.72, 3.49, 9.93], [2.92, 6.7, 9.93], [0.36, 6.69, 12.56], [2.18, 3.5, 12.56], [4.69, 0.87, 12.79], [2.95, 9.32, 12.79], [1.27, 5.09, 14.04], [3.6, 2.55, 14.22], [4.04, 7.64, 14.22], [1.27, 0.0, 14.39], [4.69, 4.22, 15.64], [2.95, 5.97, 15.64], [0.36, 8.6, 15.88], [2.18, 1.59, 15.88], [4.73, 1.59, 18.48], [2.91, 8.6, 18.48], [0.4, 5.97, 18.71], [2.15, 4.22, 18.71], [3.82, 0.0, 19.96], [1.5, 7.64, 20.14], [1.05, 2.55, 20.14], [3.82, 5.09, 20.31], [0.4, 9.32, 21.57], [2.15, 0.87, 21.57], [4.73, 3.5, 21.8], [2.91, 6.69, 21.8], [0.32, 6.64, 24.47], [2.22, 3.54, 24.47], [4.69, 0.84, 24.48], [2.94, 9.36, 24.47], [1.27, 5.09, 25.98], [3.71, 2.52, 26.04], [3.92, 7.66, 26.04], [1.27, 10.19, 26.1], [4.68, 4.24, 27.56], [2.95, 5.94, 27.56], [0.43, 8.52, 27.64], [2.11, 1.66, 27.64], [5.09, 3.8, 41.02], [2.54, 3.8, 41.45], [2.54, 3.8, 38.54], [5.09, 3.8, 38.45], [5.09, 3.8, 35.81], [2.54, 3.8, 35.81], [2.54, 3.81, 33.05], [5.09, 3.81, 33.15], [5.07, 3.81, 30.47], [2.52, 3.81, 30.35], [5.09, 8.9, 41.02], [2.54, 8.9, 41.45], [2.54, 8.9, 38.54], [5.09, 8.9, 38.45], [5.09, 8.9, 35.81], [2.54, 8.9, 35.81], [2.55, 8.9, 33.03], [5.09, 8.9, 33.15], [0.01, 8.91, 30.45], [2.56, 8.9, 30.29], [2.54, 6.35, 41.02], [5.09, 6.35, 41.45], [5.09, 6.35, 38.54], [2.54, 6.35, 38.45], [2.54, 6.35, 35.81], [5.09, 6.35, 35.81], [-0.0, 6.35, 33.05], [2.54, 6.36, 33.15], [2.56, 6.35, 30.47], [0.02, 6.36, 30.35], [2.54, 1.25, 41.02], [5.09, 1.25, 41.45], [5.09, 1.25, 38.54], [2.54, 1.26, 38.45], [2.54, 1.26, 35.81], [5.09, 1.26, 35.81], [5.08, 1.26, 33.03], [2.54, 1.26, 33.15], [2.53, 1.26, 30.45], [5.07, 1.27, 30.29]], "largest_force_eV_per_A": 0.024}, "run_times": ["structure search with the learned potential PET-MAD and D3 (88 atoms): 158 s on 16 vCPUs (AMD EPYC).", "r²SCAN+rVV10 potentials and edges of a bulk crystal in our DFT code (24 atoms): 32 s on 16 vCPUs (Intel Xeon).", "HSE06 band edges of a bulk crystal in our DFT code (24 atoms): 33 s on 60 vCPUs (Intel Xeon).", "r²SCAN+rVV10 relaxation of a slab in our DFT code, 2 runs (40 to 88 atoms): 83 to 1,190 s each on 16 vCPUs (AMD EPYC).", "r²SCAN+rVV10 single point of a slab in our DFT code, 2 runs (40 to 88 atoms): 64 to 717 s each on 16 vCPUs (AMD EPYC).", "r²SCAN+rVV10 relaxation of a slab in our DFT code (48 atoms): 52 s on 16 vCPUs (AMD EPYC).", "r²SCAN+rVV10 single point of a slab in our DFT code (48 atoms): 77 s on 16 vCPUs (AMD EPYC)."]}